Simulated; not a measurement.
{"formula": "Y4Ni4Bi3Sb5", "space_group": "P-4m2", "property": "Bader charges", "method": {"name": "r²SCAN, with Bader's analysis of the density", "program": "our DFT code", "known_error": "In our tests on over 100 crystals, our DFT code's and VASP's mean charges of an element differed by 0.01 e in the median, and by about 0.3 e at most, in perchlorates, where our DFT code's match a calculation with all the electrons."}, "notes": ["Sites are numbered by element in the order of the structure's list, and are given only where an element's atoms differ by 0.05 e or more.", "A Bader charge is not an oxidation state: in a salt it's usually smaller, and in an alloy it also counts how the atoms share the space.", "Our own script averages the atoms' charges, and gives any maximum of the density on a bond between two like atoms of a non-metal or metalloid to those atoms.", "Electrons between the atoms, as in an electride, count as an atom's unless the density has a maximum there.", "The values leave out spin–orbit coupling."], "values": {"mean_charges_e": {"Y": 1.68, "Ni": -0.43, "Bi": -0.51, "Sb": -0.69}, "charges_of_unlike_sites_e": {"Bi1": -0.55, "Bi2": -0.55, "Bi3": -0.44, "Sb1": -0.75, "Sb2": -0.67, "Sb3": -0.69}, "mean_basin_volumes_Å3": {"Y": 16.4, "Ni": 14.8, "Bi": 32.6, "Sb": 29.0}}, "structure": {"cell": {"a": 4.401, "c": 19.004}, "sites": [["Y", "2g", 0, 0.5, 0.1373], ["Y", "2g", 0, 0.5, 0.6334], ["Ni", "2e", 0, 0, 0.2511], ["Ni", "2f", 0.5, 0.5, 0.2511], ["Bi", "1a", 0, 0, 0], ["Bi", "1b", 0.5, 0.5, 0], ["Bi", "1c", 0.5, 0.5, 0.5], ["Sb", "1d", 0, 0, 0.5], ["Sb", "2g", 0, 0.5, 0.3187], ["Sb", "2g", 0, 0.5, 0.8165]], "relaxed_in": "r²SCAN", "starting_structure": "a guess, made by putting other elements into another crystal's structure, and relaxing or resizing it with learned potentials"}, "ground_state": {"method": "r²SCAN", "program": "our DFT code", "energy_above_hull_meV_per_atom": 67, "magnetic_order": "none"}, "run_times": {"this_property": ["Our DFT code, r²SCAN single point with Bader charges (16 atoms, 256 k-points): 2.1 min on 4 vCPUs (Intel Xeon)."]}}